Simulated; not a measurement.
{"series": "Ordered monolayers: R = dodecyl; bare Pt(111); 3.75 molecules per nm²", "what_changes": "the head", "about": "These values are gathered from the members' own records, and the series may have further members that aren't given here. A pair of members is compared in the methods that have both. The methods disagree on it if two put it in opposite orders, each by more than any stated margin, and it's otherwise too close to tell if one is within that margin. Signs are counted likewise. A percentage is null where the mean size is within the margin. Agreement between methods doesn't show that they're right.", "quantities": [{"quantity": "the energy of the equation, per molecule, in eV", "methods_and_checks": ["Plane-wave PAW DFT in VASP 6.6.1, at 0 K with no vibrations. rev-vdW-DF2 relaxed the structures, and r²SCAN+rVV10, optB88-vdW and BEEF-vdW are single points on those. These calculations missed our marks against measured monolayers, as their changes of work function are off by 69 to 87%, mostly too negative, and their energies are unchecked. A second, harder search of 55 random layers found a packing over 0.1 eV lower for 3 of them, by up to 0.3 eV (16%). It moved their changes of work function, which depend strongly on the packing, by about 0.14 eV (12%) on average, and by up to 1.6 eV."], "members": [{"member": "R–COOH → RCOO* + ½ H₂", "rev-vdW-DF2": -1.22, "r²SCAN+rVV10": -1.38, "optB88-vdW": -1.68, "BEEF-vdW": -0.68}, {"member": "R–C≡CH → RCC* + ½ H₂", "rev-vdW-DF2": -2.24, "r²SCAN+rVV10": -2.49, "optB88-vdW": -2.44, "BEEF-vdW": -1.54}, {"member": "R–NH₂ → RNH₂*", "rev-vdW-DF2": -2.07, "r²SCAN+rVV10": -2.24, "optB88-vdW": -2.44, "BEEF-vdW": -1.42}, {"member": "R–OH → RO* + ½ H₂", "rev-vdW-DF2": -0.63, "r²SCAN+rVV10": -0.72, "optB88-vdW": -1.06, "BEEF-vdW": -0.15}, {"member": "R–PO(OH)₂ → RPO₃* + H₂", "rev-vdW-DF2": -0.73, "r²SCAN+rVV10": -0.93, "optB88-vdW": -1.18, "BEEF-vdW": -0.13}, {"member": "R–PO(OH)₂ → RPO₃H* + ½ H₂", "rev-vdW-DF2": -1.78, "r²SCAN+rVV10": -2.0, "optB88-vdW": -2.28, "BEEF-vdW": -1.06}, {"member": "R–SH → RS* + ½ H₂", "rev-vdW-DF2": -2.57, "r²SCAN+rVV10": -2.75, "optB88-vdW": -2.87, "BEEF-vdW": -1.92}, {"member": "R–SO₃H → RSO₃* + ½ H₂", "rev-vdW-DF2": -1.4, "r²SCAN+rVV10": -1.59, "optB88-vdW": -1.89, "BEEF-vdW": -0.88}], "agreement": {"margin": 0.1, "all methods": {"on_each_member's_sign": {"agree": 8, "disagree": 0}, "on_each_pair's_order": {"agree": 26, "disagree": 0, "too_close_to_tell": 2}}, "r²SCAN+rVV10 against rev-vdW-DF2": {"on_each_member's_sign": {"agree": 8, "disagree": 0}, "on_each_pair's_order": {"agree": 27, "disagree": 0, "too_close_to_tell": 1}, "mean_difference": -0.183, "mean_absolute_difference_as_percent_of_the_mean_size": 11.6, "mean_absolute_difference_in_changes_between_members_as_percent_of_their_mean_size": 6.3}, "optB88-vdW against rev-vdW-DF2": {"on_each_member's_sign": {"agree": 8, "disagree": 0}, "on_each_pair's_order": {"agree": 26, "disagree": 0, "too_close_to_tell": 2}, "mean_difference": -0.4, "mean_absolute_difference_as_percent_of_the_mean_size": 25.3, "mean_absolute_difference_in_changes_between_members_as_percent_of_their_mean_size": 13.9}, "BEEF-vdW against rev-vdW-DF2": {"on_each_member's_sign": {"agree": 8, "disagree": 0}, "on_each_pair's_order": {"agree": 27, "disagree": 0, "too_close_to_tell": 1}, "mean_difference": 0.607, "mean_absolute_difference_as_percent_of_the_mean_size": 38.4, "mean_absolute_difference_in_changes_between_members_as_percent_of_their_mean_size": 12.3}}}, {"quantity": "the change of work function, in eV", "methods_and_checks": ["Plane-wave PAW DFT in VASP 6.6.1, at 0 K with no vibrations. rev-vdW-DF2 relaxed the structures, and r²SCAN+rVV10, optB88-vdW and BEEF-vdW are single points on those. These calculations missed our marks against measured monolayers, as their changes of work function are off by 69 to 87%, mostly too negative, and their energies are unchecked. A second, harder search of 55 random layers found a packing over 0.1 eV lower for 3 of them, by up to 0.3 eV (16%). It moved their changes of work function, which depend strongly on the packing, by about 0.14 eV (12%) on average, and by up to 1.6 eV."], "members": [{"member": "R–COOH → RCOO* + ½ H₂", "rev-vdW-DF2": -1.85, "r²SCAN+rVV10": -1.84, "optB88-vdW": -1.81, "BEEF-vdW": -1.69}, {"member": "R–C≡CH → RCC* + ½ H₂", "rev-vdW-DF2": -2.36, "r²SCAN+rVV10": -2.38, "optB88-vdW": -2.33, "BEEF-vdW": -2.21}, {"member": "R–NH₂ → RNH₂*", "rev-vdW-DF2": -3.16, "r²SCAN+rVV10": -3.2, "optB88-vdW": -3.15, "BEEF-vdW": -3.09}, {"member": "R–OH → RO* + ½ H₂", "rev-vdW-DF2": -1.12, "r²SCAN+rVV10": -1.02, "optB88-vdW": -1.07, "BEEF-vdW": -0.92}, {"member": "R–PO(OH)₂ → RPO₃* + H₂", "rev-vdW-DF2": -1.43, "r²SCAN+rVV10": -1.32, "optB88-vdW": -1.37, "BEEF-vdW": -1.2}, {"member": "R–PO(OH)₂ → RPO₃H* + ½ H₂", "rev-vdW-DF2": -1.8, "r²SCAN+rVV10": -1.77, "optB88-vdW": -1.76, "BEEF-vdW": -1.62}, {"member": "R–SH → RS* + ½ H₂", "rev-vdW-DF2": -2.11, "r²SCAN+rVV10": -2.09, "optB88-vdW": -2.07, "BEEF-vdW": -1.95}, {"member": "R–SO₃H → RSO₃* + ½ H₂", "rev-vdW-DF2": -0.25, "r²SCAN+rVV10": -0.17, "optB88-vdW": -0.2, "BEEF-vdW": -0.06}], "agreement": {"margin": 0.3, "all methods": {"on_each_member's_sign": {"agree": 7, "disagree": 0, "too_close_to_tell": 1}, "on_each_pair's_order": {"agree": 24, "disagree": 0, "too_close_to_tell": 4}}, "r²SCAN+rVV10 against rev-vdW-DF2": {"on_each_member's_sign": {"agree": 7, "disagree": 0, "too_close_to_tell": 1}, "on_each_pair's_order": {"agree": 24, "disagree": 0, "too_close_to_tell": 4}, "mean_difference": 0.0362, "mean_absolute_difference_as_percent_of_the_mean_size": 2.9, "mean_absolute_difference_in_changes_between_members_as_percent_of_their_mean_size": 6.5}, "optB88-vdW against rev-vdW-DF2": {"on_each_member's_sign": {"agree": 7, "disagree": 0, "too_close_to_tell": 1}, "on_each_pair's_order": {"agree": 24, "disagree": 0, "too_close_to_tell": 4}, "mean_difference": 0.04, "mean_absolute_difference_as_percent_of_the_mean_size": 2.3, "mean_absolute_difference_in_changes_between_members_as_percent_of_their_mean_size": 1.7}, "BEEF-vdW against rev-vdW-DF2": {"on_each_member's_sign": {"agree": 7, "disagree": 0, "too_close_to_tell": 1}, "on_each_pair's_order": {"agree": 24, "disagree": 0, "too_close_to_tell": 4}, "mean_difference": 0.168, "mean_absolute_difference_as_percent_of_the_mean_size": 9.5, "mean_absolute_difference_in_changes_between_members_as_percent_of_their_mean_size": 5.2}}}]}